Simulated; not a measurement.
{"formula": "Zr6VIr5", "space_group": "Cmmm", "property": "magnetic ground state among collinear orders", "method": {"name": "r²SCAN", "program": "dft", "known_error": "On metals of V to Ni other than oxides and halides in our tests, it told rightly whether a magnet has a net moment or is an antiferromagnet in 82 of 96, made strong magnets' net moments 14% too large on average, and gave moments to 13 of 22 that have no magnetic order. Its competing phases and elements may have used any of our builds. Put on one zero, their energies agreed within 0.13 meV per atom in nine of ten, but about one magnetic run in fifty ended in another state."}, "notes": ["The moments are spins alone, and a site's is that within a sphere whose radius is about 0.4 of its atom's shortest bond.", "A label such as Zr1 counts that element's sites, in the structure's order.", "The values with spin–orbit coupling rest on a further run, with no atom moved and the spins started along c. All the others leave it out.", "Plain r²SCAN's moments in the antiferromagnetic metals that we tested were about right where the measured ones are large, but 1 to 2 μB too high where those are about 2 μB or less. Plain r²SCAN also gives moments, small or large, to many metals that have no magnetic order."], "caution": "Some of these results are doubtful; see the notes after them.", "structure": {"cell": {"a": 4.601, "b": 13.806, "c": 6.702}, "sites": [["Zr", "4k", 0, 0, 0.2489], ["Zr", "8n", 0, 0.3338, 0.2497], ["V", "2b", 0.5, 0, 0], ["Ir", "2c", 0.5, 0, 0.5], ["Ir", "4i", 0, 0.1663, 0], ["Ir", "4j", 0, 0.1686, 0.5]], "relaxed_in": "r²SCAN", "starting_structure": "a guess, made by putting other elements into a known structure and scaling its cell"}, "values": {"magnetic_order": "antiferromagnetic", "kind_of_order_is_decided_in_this_method": true, "net_moment_μB_per_formula_unit": 0.0, "site_moments_μB": {"Zr1": [0.06, -0.06], "Zr2": [0.03, -0.03], "V": [0.74, -0.74], "Ir1": [0.03, -0.03]}, "with_spin_orbit": {"sizes_of_spin_moments_μB": {"V": 0.84}}, "without_it_on_the_same_k_points": {"sizes_of_spin_moments_μB": {"V": 0.79}}, "list_of_orders": [{"order": "the ground state's order (spins opposed in none of the V–V pairs at 6.67 Å and all at 7.30 Å)", "energy_meV_per_magnetic_atom": -5.4}, {"order": "parallel spins", "energy_meV_per_magnetic_atom": 0}, {"order": "no moments", "energy_meV_per_magnetic_atom": 3.6}, {"order": "spins opposed in all of the V–V pairs at 6.67 Å and all at 7.30 Å", "energy_meV_per_magnetic_atom": 5.9}]}, "ground_state": {"method": "r²SCAN", "program": "dft", "energy_above_hull_meV_per_atom": 105}, "notes_on_the_results": {"notes": ["By their coarse meshes of k-points, the list's energies can be several meV off.", "Spins are parallel out to 6.70 Å, and opposed in all of the V–V pairs at 7.28 Å and in none at 8.13 Å. The spins form alternating (010) layers, 6.9 Å apart. DFT often gives a metal weak moments that the real one lacks, so this one's may not be real.", "This is the lowest state found from seven collinear starts. The list's distances and energies, per V, are from rougher runs with fewer k-points, on the structure relaxed from parallel spins. With the two compared states relaxed and with the full k-points, this state lies 7.2 meV per V below parallel spins. The list leaves out further states, from +6.9 up."]}}